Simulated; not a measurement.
{"film": "amorphous In–Ge oxide (In:Ge = 5:1)", "defect": "an oxygen vacancy", "series": "Oxygen vacancies in amorphous In–Ge oxide (In:Ge = 5:1), from site to site", "method": "Plane-wave PAW DFT in our DFT code, at the one k-point (¼, ¼, ¼) and at the film's own fixed lattice. r²SCAN found the structures, with the middle of a smooth cutoff at 330 eV in the searches and then at 540 eV. HSE06, DD-PBE0 and HISS are single points at those structures, at 510 eV. DD-PBE0 has 1/ε∞ = 0.26 of exact exchange, by the film's calculated ε∞, and HISS is a double range-separated hybrid. An even number of electrons was relaxed without spin, and then tested for a lower magnetic state in r²SCAN, but in the hybrids only at saddles with a narrow gap. \"HSE06, relaxed\" is no single point, but has each structure converged again in HSE06. At each charge DFT relaxed starting structures about the site, and for a full shell that stayed there a learned potential proposed more. The lowest form at the site was taken, which needn't be the lowest in the cell. Where hops were searched, it then settled, step by step, into any lower minimum that it reaches with its electrons kept, either over less than 0.2 eV or, if that minimum is no hop away, by a way no higher than its lowest hop. Values are for the settled form unless they say otherwise. A vacancy lies at that O site of the perfect film which is left over when all O are matched to those by the least movement, so it can move while trapped electrons stay on some of the same metals. An ionised one often settles at another site, and its main level then includes that move. Annealing, which wasn't done, would let an ionised one find lower sites and the glass close up further about it, and so raise its levels. Where no other start held two electrons, some moved metals or an O by 1 to 3 Å to make room for them, and how fast such a form arises is unknown. A hop moves an O or H by over 1.5 Å to another site, or changes what an H is bonded to. It keeps any trapped electrons at every minimum and saddle on its way, and in r²SCAN has a barrier back of at least 0.15 eV. Its barrier is r²SCAN's highest saddle over the start, with no zero-point energy or correction for images. Where it has several, those within 0.1 eV of that one were tested too, and some lower ones, as where its prefactor is large. Its rate adds the waiting time over any of them that lengthens the wait by a quarter or more in some method. An untested one may still be the slowest. A rate is along that one way, and counts no time in any minimum but the start. A hop's end may fall further. A single hop may be undone, so these aren't the activation energies of diffusion. Climbing-image nudged elastic bands (NEBs) ran towards the likeliest neighbouring minima. A saddle was sought at each hump, and any that converged was relaxed down both sides, until saddles, or NEBs with no hump, joined the two ends, or a few rounds had run. The lowest hops found are given, with each sort of end in turn. Rates are from harmonic transition-state theory with quantum modes and no thermal expansion, times Skodje and Truhlar's tunnelling factor for a parabolic barrier. A prefactor is one saddle's rate divided by exp(−barrier/kT), so it includes the zero-point energy, which the barrier leaves out. Every method's rate has r²SCAN's prefactor, in which any other mode within 15 cm⁻¹ of zero counts as 15. The modes are the whole cell's, at the lower cutoff. Structures and charges are r²SCAN's. A metal counts as bonded to O and to H within 2.65 and 2.45 Å for In and 2.35 and 2.1 Å for Ge. A bond to O is broken or made if it passes that by 0.15 Å on both sides. Coordinates are in Å from the O, the vacant site, the H or the middle of two H.", "film's_making": "The film is modelled by 6 cubic and periodic cells of 155 atoms, with no surface and no hydrogen of their own. They're fully oxidised (In at +3, Ge at +4), so no cation dopes them, and they have no carriers. A learned potential cooled each from a melt, at 30 K/ps from 1,900 to 700 K, at no pressure. Its cations began mixed at random, and cells so small can't show whether they would separate. 1 more of this film's cells was dropped for beginning to crystallise. r²SCAN relaxed the cells to zero pressure, though a cube keeps a shear stress, mostly of 1 to 2 GPa, and aged them: it put a vacancy (neutral, and +2) or a proton at each O, or a hydride beside each metal atom, relaxed, undid that and relaxed again, and kept forms that were over 0.04 eV lower with no O–O or metal–metal bond. A wider search can still find lower ones. A sputtered or ALD film isn't made so, and its structure may differ.", "known_errors": "A random sample of defects was repeated, across some tens of amorphous oxides of In or Sn with various other cations. At the same structures, 55 r²SCAN barriers differed in VASP by 0.04 eV (root mean square; 5% of their mean). Against the RPA at the same structures, 227 barriers differed by 14% of their mean in r²SCAN, 8% in HSE06, 7% in DD-PBE0 and 18% in HISS (root mean squares). On average r²SCAN's were 7% lower, and HISS's 7% higher. The following tests are of the same methods in amorphous In–Ga–Zn oxides, and not in this film. At 34 sites r²SCAN's search was repeated with twice the effort and another seed. Of their 50 lowest barriers, 37 stayed within 0.05 eV. The rest moved by a median of 24%, and three several-fold, mostly as the defect began in another form. At the full cutoff and with opposite finite differences, 12 hops' r²SCAN prefactors moved by 0.08 of a decade (root mean square; 20%), but the harmonic approximation itself wasn't tested. Converged again in cells eight times as large, in r²SCAN at the lower cutoff, 61 barriers moved by 0.10 eV (root mean square; 12% of their mean), and most where the defect rearranges the film widely. Nine more had saddles whose filled level lay over r²SCAN's conduction edge or within 0.3 eV of it, and at least four of those ionised. Even with their electrons kept at the defect, the nine fell by 25% on average (17% in HSE06 at those structures), and two by over 75%. ", "lab_check": "Nothing that this method gives for defects in this film has been checked against measurements. Against six measured amorphous oxides with Sn or Mg, HSE06's gaps were on average 31% too narrow, and HISS's and DD-PBE0's 12 and 15% off (root mean squares). What follows is of the same method in oxides of In, Ga and Zn alone. We found no measured barrier or rate that is known to be this defect's, so these values are unchecked. Models of films' anneals and transistors' drift that were built on like calculations have missed their tests against measurements.", "cell": {"atoms": "In50 Ge10 O95", "side_Å": 12.7, "film's_density_g/cm³": 6.45}, "site": "cell 6, site 115 (In3), an O that was chosen at random, apart from its cell's others", "charges": [{"charge": "+2", "start": {"vacant_O_site_in_the_perfect_film,_which_isn't_the_chosen_one": {"its_metals_(and_how_many_O_each_has)": "In at 2.10 Å (5 O), In at 2.11 Å (6 O), In at 2.17 Å (6 O)", "Bader_charge_e": -1.27, "electron's_potential_energy_over_the_mean_at_O_eV": 0.55}}, "search": "21 relaxations at neighbouring places, 65 NEBs and 72 saddles", "hops": [{"hop": "the vacancy moves", "saddles_on_the_way": 3, "film's_change": {"furthest_move": "O by 1.81 Å", "move_over_0.5_Å": "9 O and 5 In", "bonds_broken": "6 In–O and 1 Ge–O", "bonds_made": "8 In–O and 1 Ge–O"}, "saddle": {"its_unstable_mode_moves_most": "O", "moving_O's_metals": "In at 1.99 Å (6 O), In at 2.03 Å (5 O)", "atoms_within_3.5_Å_of_the_moving_O_xyz": "O 0.00 0.00 0.00; In 0.90 1.72 0.47; In -0.37 -1.26 -1.55; O -1.62 -2.22 -0.24; O -1.07 2.05 1.67; O 1.66 -0.89 -2.29; In 1.49 -1.58 2.06; O 1.84 0.58 2.36; In -2.87 1.03 0.25; O -0.44 -1.34 2.72; O 2.95 1.01 -0.33; Ge 2.88 -0.63 -1.08; O 2.68 -1.77 0.23; In -1.12 0.57 3.13; O 0.46 3.12 -1.28", "imaginary_wavenumber_cm⁻¹": 134}, "end": {"metals_about_the_emptied_site": "In3Ge"}, "end_over_the_start_eV": {"r²SCAN": 0.33, "HSE06": 0.58, "DD-PBE0": 0.6, "HISS": 0.88}, "barrier_eV": {"r²SCAN": 0.75, "HSE06": 0.92, "DD-PBE0": 0.94, "HISS": 1.16}, "barrier's_range_across_methods": {"eV": 0.41, "percent_of_their_mean": 44}, "zero-point_change_eV": -0.05, "rates": {"100 °C": {"prefactor_THz": 140.0, "log10_of_the_rate_per_second": {"r²SCAN": 4.0, "HSE06": 1.6, "DD-PBE0": 1.4, "HISS": -1.5}, "range_in_decades": 5.6}, "250 °C": {"prefactor_THz": 120.0, "log10_of_the_rate_per_second": {"r²SCAN": 6.9, "HSE06": 5.2, "DD-PBE0": 5.0, "HISS": 2.9}, "range_in_decades": 4.0}, "400 °C": {"prefactor_THz": 120.0, "log10_of_the_rate_per_second": {"r²SCAN": 8.5, "HSE06": 7.2, "DD-PBE0": 7.0, "HISS": 5.4}, "range_in_decades": 3.1}}}, {"hop": "the vacancy moves", "saddles_on_the_way": 3, "film's_change": {"furthest_move": "O by 1.52 Å", "move_over_0.5_Å": "22 O, 11 In and 1 Ge", "bonds_broken": "12 In–O and 1 Ge–O", "bonds_made": "15 In–O"}, "saddle": {"its_unstable_mode_moves_most": "O", "moving_O's_metals": "In at 2.09 Å (5 O), In at 2.14 Å (6 O), In at 2.24 Å (5 O)", "atoms_within_3.5_Å_of_the_moving_O_xyz": "O 0.00 0.00 0.00; In -2.06 0.35 -0.10; In 1.97 0.83 0.11; In 0.40 -1.69 -1.42; O 2.05 -1.44 -0.26; In -0.19 -0.30 2.69; O -2.02 -0.70 1.77; O -0.81 2.83 0.50; O -1.92 1.43 -1.89; O 1.58 2.25 -1.53; O 0.44 -2.21 2.40; O -0.45 -3.25 -0.27; O 2.77 -0.32 1.94; O -1.08 -1.64 -2.86", "imaginary_wavenumber_cm⁻¹": 50}, "end": {"metals_about_the_emptied_site": "In4"}, "end_over_the_start_eV": {"r²SCAN": 0.88, "HSE06": 0.97, "DD-PBE0": 0.98, "HISS": 1.13}, "barrier_eV": {"r²SCAN": 1.09, "HSE06": 1.18, "DD-PBE0": 1.18, "HISS": 1.32}, "barrier's_range_across_methods": {"eV": 0.23, "percent_of_their_mean": 19}, "zero-point_change_eV": -0.05, "rates": {"100 °C": {"prefactor_THz": 470.0, "log10_of_the_rate_per_second": {"r²SCAN": -0.1, "HSE06": -1.2, "DD-PBE0": -1.3, "HISS": -3.2}, "range_in_decades": 3.1}, "250 °C": {"prefactor_THz": 450.0, "log10_of_the_rate_per_second": {"r²SCAN": 4.1, "HSE06": 3.3, "DD-PBE0": 3.2, "HISS": 1.9}, "range_in_decades": 2.2}, "400 °C": {"prefactor_THz": 440.0, "log10_of_the_rate_per_second": {"r²SCAN": 6.5, "HSE06": 5.8, "DD-PBE0": 5.8, "HISS": 4.7}, "range_in_decades": 1.7}}, "notes": ["At the end, relaxing in HSE06 led to another structure, with a move of 0.6 Å, so that has no value."]}, {"hop": "the vacancy moves", "saddles_on_the_way": 3, "film's_change": {"furthest_move": "O by 1.70 Å", "move_over_0.5_Å": "30 O, 19 In and 2 Ge", "bonds_broken": "21 In–O", "bonds_made": "22 In–O"}, "saddle": {"its_unstable_mode_moves_most": "O", "moving_O's_metals": "In at 2.07 Å (5 O), In at 2.13 Å (6 O)", "atoms_within_3.5_Å_of_the_moving_O_xyz": "O 0.00 0.00 0.00; In 1.08 0.26 -1.75; In 1.09 -0.55 1.75; In -1.68 2.21 -0.05; O -1.27 1.45 -2.08; O 1.53 1.54 1.88; O -0.04 -1.13 -2.70; O -2.98 0.08 -0.26; In -2.45 -0.48 1.71; O 0.92 -2.67 1.18; O -0.62 -0.26 3.00; In -2.06 -0.65 -2.19; In -0.44 -3.15 -0.33; O -1.97 1.70 1.97; O 2.96 -1.19 0.86; In 1.99 2.79 0.08", "imaginary_wavenumber_cm⁻¹": 72}, "end": {"metals_about_the_emptied_site": "In3"}, "end_over_the_start_eV": {"r²SCAN": 0.93, "HSE06": 1.15, "DD-PBE0": 1.18, "HISS": 1.52}, "barrier_eV": {"r²SCAN": 1.29, "HSE06": 1.55, "DD-PBE0": 1.58, "HISS": 1.96}, "barrier's_range_across_methods": {"eV": 0.67, "percent_of_their_mean": 42}, "zero-point_change_eV": -0.08, "rates": {"100 °C": {"prefactor_THz": 1700.0, "log10_of_the_rate_per_second": {"r²SCAN": -2.2, "HSE06": -5.7, "DD-PBE0": -6.1, "HISS": -11.3}, "range_in_decades": 9.1}, "250 °C": {"prefactor_THz": 1300.0, "log10_of_the_rate_per_second": {"r²SCAN": 2.7, "HSE06": 0.2, "DD-PBE0": -0.1, "HISS": -3.8}, "range_in_decades": 6.5}, "400 °C": {"prefactor_THz": 1100.0, "log10_of_the_rate_per_second": {"r²SCAN": 5.4, "HSE06": 3.5, "DD-PBE0": 3.2, "HISS": 0.3}, "range_in_decades": 5.0}}, "notes": ["At the end, relaxing in HSE06 led to another structure, with a move of 0.6 Å, so that has no value.", "Its prefactor is unusually large, as the modes are much softer at the saddle. The harmonic rate may be too high, or another of its saddles may limit it."]}], "notes": ["At the start, relaxing in HSE06 led to another structure, with a move of 0.9 Å, so that has no value."]}, {"charge": "0", "start": {"vacant_O_site_in_the_perfect_film": {"its_metals_(and_how_many_O_each_has)": "In at 1.99 Å (4 O), In at 2.14 Å (6 O), In at 2.14 Å (6 O)", "Bader_charge_e": -1.25, "electron's_potential_energy_over_the_mean_at_O_eV": 0.14}, "trapped_electrons": {"of_the_highest_filled_level": "In with 3 O has 30% (and gains 0.85 e), In with 5 O has 5% (and gains 0.15 e)", "closest_of_those_metals": "In–In at 3.21 Å, against 3.55 in the perfect film"}}, "search": "14 relaxations at neighbouring places, 13 NEBs and 12 saddles", "ionising": "It can give electrons to the conduction band. In r²SCAN the lowest such way found has its top 0.74 eV over the start. That is only an upper bound, and has no rate, since the band lies well over its true edge at this k-point. That way is lower than any hop that was found at this charge, so in r²SCAN it would probably ionise first.", "hops": [{"hop": "the vacancy moves", "saddles_on_the_way": 1, "film's_change": {"furthest_move": "O by 2.57 Å", "move_over_0.5_Å": "2 O", "bonds_broken": "3 In–O", "bonds_made": "3 In–O"}, "saddle": {"its_unstable_mode_moves_most": "O", "moving_O's_metals": "In at 2.07 Å (5 O), In at 2.14 Å (5 O), In at 2.61 Å (4 O)", "atoms_within_3.5_Å_of_the_moving_O_xyz": "O 0.00 0.00 0.00; In -1.51 1.40 -0.25; In 0.34 -1.03 1.85; In 1.67 2.00 0.21; O 0.46 -1.55 -2.18; O 0.21 0.92 2.60; In 0.75 0.46 -2.65; O 2.32 -1.56 0.98; O -1.10 1.45 -2.41; In -1.05 -2.66 -1.02; In 2.29 -2.24 -1.04; O -2.28 2.07 1.63", "imaginary_wavenumber_cm⁻¹": 257}, "end": {"trapped_electrons": {"of_the_highest_filled_level": "In with 4 O has 19% (and gains 0.55 e), In with 5 O has 13% (and gains 0.39 e)", "closest_of_those_metals": "In–In at 3.14 Å, against 3.47 in the perfect film"}, "metals_about_the_emptied_site": "In3"}, "end_over_the_start_eV": {"r²SCAN": 0.69, "HSE06": 0.77, "DD-PBE0": 0.8, "HISS": 0.94, "HSE06, relaxed": 0.76}, "barrier_eV": {"r²SCAN": 1.61, "HSE06": 1.76, "DD-PBE0": 1.84, "HISS": 2.18, "HSE06, relaxed": 1.76}, "barrier's_range_across_methods": {"eV": 0.57, "percent_of_their_mean": 31}, "zero-point_change_eV": -0.03, "rates": {"100 °C": {"prefactor_THz": 16.0, "log10_of_the_rate_per_second": {"DD-PBE0": -11.7}}, "250 °C": {"prefactor_THz": 15.0, "log10_of_the_rate_per_second": {"DD-PBE0": -4.6}}, "400 °C": {"prefactor_THz": 14.0, "log10_of_the_rate_per_second": {"DD-PBE0": -0.6}}}, "notes": ["At the saddle, in r²SCAN, HSE06, HISS and relaxed HSE06, the highest filled level lies over the conduction edge or within 0.3 eV of it, so in a larger cell the band may take its electrons.", "At the end, in r²SCAN, the highest filled level lies over the conduction edge or within 0.3 eV of it, so in a larger cell the band may take its electrons."]}], "notes": ["The search went on past any minimum in which its electrons stayed on the same two metals, or in the same lone pair of a Sn, Sb or Ge, and counted that as its own site."]}], "note_on_the_runs": "A run of rough relaxations has up to four, with the time of all and the steps of the longest.", "run_times": ["rough r²SCAN relaxations of a search, in our DFT code, 12 runs (154 atoms): 219 to 1,767 s each on 4 vCPUs (AMD EPYC, Intel Xeon).", "rough r²SCAN bands, with their saddles and descents, in our DFT code, 78 runs (154 atoms): 152 to 3,816 s each on 4 vCPUs (AMD EPYC, AMD EPYC 9755, Intel Xeon).", "r²SCAN saddle search and single point, in our DFT code, 5 runs (154 atoms): 213 to 701 s each on 8 vCPUs (AMD EPYC, Intel Xeon).", "single points in HSE06, DD-PBE0, HISS, with the search for lower states, in our DFT code, 8 runs (154 atoms): 37 to 97 s each on one H100.", "HSE06 saddle search and single point, in our DFT code, 4 runs (154 atoms): 26 to 42 s each on one H100.", "r²SCAN relaxation and single point, in our DFT code, 4 runs (154 atoms): 177 to 433 s each on 8 vCPUs (AMD EPYC, Intel Xeon).", "HSE06 relaxation and single point, in our DFT code, 4 runs (154 atoms): 21 to 30 s each on one H100.", "the whole cell's rough r²SCAN force constants, by finite differences, in our DFT code, 6 runs (154 atoms): 135 to 168 s each on one H100."]}